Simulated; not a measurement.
{"formula": "SrBiO(BO3)", "space_group": "P2_1/c", "property": "Bader charges", "method": {"name": "r²SCAN, with Bader's analysis of the density", "program": "our DFT code", "known_error": "In our tests on over 100 crystals, our DFT code's and VASP's mean charges of an element differed by 0.01 e in the median, and by about 0.3 e at most, in perchlorates, where our DFT code's match a calculation with all the electrons."}, "notes": ["Sites are numbered by element in the order of the structure's list, and are given only where an element's atoms differ by 0.05 e or more.", "A Bader charge is not an oxidation state: in a salt it's usually smaller, and in an alloy it also counts how the atoms share the space.", "Our own script averages the atoms' charges, and gives any maximum of the density on a bond between two like atoms of a non-metal or metalloid to those atoms.", "The values leave out spin–orbit coupling.", "The remaining notes are on the crystal's structure and ground state.", "With spin–orbit coupling a gap in r²SCAN is usually too narrow, so it needn't be nearer the real one than the gap without."], "values": {"mean_charges_e": {"Sr": 1.65, "Bi": 1.94, "B": 2.39, "O": -1.49}, "charges_of_unlike_sites_e": {"O1": -1.3, "O2": -1.56, "O3": -1.55, "O4": -1.57}, "mean_basin_volumes_Å3": {"Sr": 17.5, "Bi": 19.7, "B": 1.6, "O": 15.5}}, "structure": {"cell": {"a": 7.743, "b": 6.599, "c": 11.046, "beta": 134.41}, "sites": [["Sr", "4e", 0.0371, 0.0314, 0.3213], ["Bi", "4e", 0.3077, 0.0168, 0.145], ["B", "4e", 0.4856, 0.2487, 0.4684], ["O", "4e", 0.0184, 0.6431, 0.5949], ["O", "4e", 0.2814, 0.2366, 0.7942], ["O", "4e", 0.2882, 0.7066, 0.4682], ["O", "4e", 0.4568, 0.1866, 0.5716]], "relaxed_in": "r²SCAN", "starting_structure": "a guess, made by putting other elements into another crystal's structure, and relaxing or resizing it with learned potentials"}, "ground_state": {"method": "r²SCAN", "program": "our DFT code", "energy_above_hull_meV_per_atom": 0, "magnetic_order": "none"}, "notes_on_the_results": {"notes": ["The remaining notes are on the crystal's structure and ground state.", "Without spin–orbit coupling, a wide gap in r²SCAN of an oxide of Bi is typically within about 10% of the measured edge of absorption."]}, "run_times": {"this_property": ["Our DFT code, r²SCAN single point with Bader charges (28 atoms, 96 k-points): 17 s on 16 vCPUs (AMD EPYC)."]}}